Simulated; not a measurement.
{"series": "Wet etching by OH⁻, with 1 further water molecule: Si–NHSiH₃, with NH₂ or F on the centre", "what_changes": "the number of F groups on the centre", "about": "These values are gathered from the members' own records, and the series may have further members that aren't given here. A pair of members is compared in the methods that have both. The methods disagree on it if two put it in opposite orders, each by more than any stated margin, and it's otherwise too close to tell if one is within that margin. Signs are counted likewise. A percentage is null where the mean size is within the margin. Agreement between methods doesn't show that they're right.", "quantities": [{"quantity": "the free-energy barrier at 25 °C, in kJ/mol, as the largest rise from the separate reactants, their complex or an intermediate", "methods_and_checks": ["Each cluster is a free molecule, whose name gives the bond that breaks after a dash, or as atoms 1 and 2 of its SMILES, and one step's rate isn't a film's etch rate. The functionals' values are def2-TZVPD single points by PySCF 2.15.1, in SMD water unless another continuum is named, on B3LYP-D4's structures, which a learned potential proposed, and with B3LYP-D4's vibrations. Any CCSD(T) is Psi4 1.11's DLPNO, with MP2's correction to the basis limit and ωB97M-V's solvation. The separate reactants are the cluster alone, and the etchant with its waters, each at 1 mol/L but for water, which is pure. Every method's barrier is along the path whose top is the lowest found by ωB97M-V, though it may start from a minimum beside that path, and every method's highest free energy is on that same path, which needn't be the lowest by the other methods. These calculations missed their check against measurements. ωB97M-V's barriers are 13 kJ/mol (17%) off on average for molecules in water, and order 49 of 53 clearly different pairs rightly, but its differences are about as far off as the measured ones are large. Against films' etch rates it's 27 kJ/mol (30%) off for Si, Ge and their compounds, and 44 (54%) too low for metals' oxides. It orders only 24 of 35 clear pairs of films rightly, and wrongly makes nitride faster than silica in dilute HF, and Ge slower than Si in H₂O₂.", "The continuum alone hydrates a small ion too weakly, so with few waters the separate reactants lie too high, by tens of kJ/mol where there are none, and the levels above them are too low. The barrier can still be much higher, with so little water to carry a proton or hydrate the group that leaves.", "Water's own path also runs in such a bath, so a barrier above water's doesn't mean that this etchant slows the step."], "members": [{"member": "Si(NH₂)₂F–NHSiH₃", "note": "Associative.", "ωB97M-V": 42.2, "PBE0-D3(BJ)": 42.8, "r²SCAN-D4": 37.6, "LC-ωPBE-D3(BJ)": 45.1, "CCSD(T)": 43.4, "ωB97M-V in C-PCM": 50.4}, {"member": "SiF₃–NHSiH₃", "note": "Associative.", "ωB97M-V": 74.9, "PBE0-D3(BJ)": 63.4, "r²SCAN-D4": 59.6, "LC-ωPBE-D3(BJ)": 70.7, "CCSD(T)": 76.0, "ωB97M-V in C-PCM": 79.5}], "agreement": {"margin": 4.0, "all methods": {"on_each_member's_sign": {"agree": 2, "disagree": 0}, "on_each_pair's_order": {"agree": 1, "disagree": 0}}, "PBE0-D3(BJ) against ωB97M-V": {"on_each_member's_sign": {"agree": 2, "disagree": 0}, "on_each_pair's_order": {"agree": 1, "disagree": 0}, "mean_difference": -5.45, "mean_absolute_difference_as_percent_of_the_mean_size": 10.3, "mean_absolute_difference_in_changes_between_members_as_percent_of_their_mean_size": 37.0}, "r²SCAN-D4 against ωB97M-V": {"on_each_member's_sign": {"agree": 2, "disagree": 0}, "on_each_pair's_order": {"agree": 1, "disagree": 0}, "mean_difference": -9.95, "mean_absolute_difference_as_percent_of_the_mean_size": 17.0, "mean_absolute_difference_in_changes_between_members_as_percent_of_their_mean_size": 32.7}, "LC-ωPBE-D3(BJ) against ωB97M-V": {"on_each_member's_sign": {"agree": 2, "disagree": 0}, "on_each_pair's_order": {"agree": 1, "disagree": 0}, "mean_difference": -0.65, "mean_absolute_difference_as_percent_of_the_mean_size": 6.1, "mean_absolute_difference_in_changes_between_members_as_percent_of_their_mean_size": 21.7}, "CCSD(T) against ωB97M-V": {"on_each_member's_sign": {"agree": 2, "disagree": 0}, "on_each_pair's_order": {"agree": 1, "disagree": 0}, "mean_difference": 1.15, "mean_absolute_difference_as_percent_of_the_mean_size": 2.0, "mean_absolute_difference_in_changes_between_members_as_percent_of_their_mean_size": 0.3}, "ωB97M-V in C-PCM against ωB97M-V": {"on_each_member's_sign": {"agree": 2, "disagree": 0}, "on_each_pair's_order": {"agree": 1, "disagree": 0}, "mean_difference": 6.4, "mean_absolute_difference_as_percent_of_the_mean_size": 10.9, "mean_absolute_difference_in_changes_between_members_as_percent_of_their_mean_size": 11.0}}}, {"quantity": "the path's highest free energy above the separate reactants at 25 °C, in kJ/mol", "methods_and_checks": ["Each cluster is a free molecule, whose name gives the bond that breaks after a dash, or as atoms 1 and 2 of its SMILES, and one step's rate isn't a film's etch rate. The functionals' values are def2-TZVPD single points by PySCF 2.15.1, in SMD water unless another continuum is named, on B3LYP-D4's structures, which a learned potential proposed, and with B3LYP-D4's vibrations. Any CCSD(T) is Psi4 1.11's DLPNO, with MP2's correction to the basis limit and ωB97M-V's solvation. The separate reactants are the cluster alone, and the etchant with its waters, each at 1 mol/L but for water, which is pure. Every method's barrier is along the path whose top is the lowest found by ωB97M-V, though it may start from a minimum beside that path, and every method's highest free energy is on that same path, which needn't be the lowest by the other methods. These calculations missed their check against measurements. ωB97M-V's barriers are 13 kJ/mol (17%) off on average for molecules in water, and order 49 of 53 clearly different pairs rightly, but its differences are about as far off as the measured ones are large. Against films' etch rates it's 27 kJ/mol (30%) off for Si, Ge and their compounds, and 44 (54%) too low for metals' oxides. It orders only 24 of 35 clear pairs of films rightly, and wrongly makes nitride faster than silica in dilute HF, and Ge slower than Si in H₂O₂.", "The continuum alone hydrates a small ion too weakly, so with few waters the separate reactants lie too high, by tens of kJ/mol where there are none, and the levels above them are too low. The barrier can still be much higher, with so little water to carry a proton or hydrate the group that leaves.", "Water's own path also runs in such a bath, so a barrier above water's doesn't mean that this etchant slows the step."], "members": [{"member": "Si(NH₂)₂F–NHSiH₃", "ωB97M-V": 38.7, "PBE0-D3(BJ)": 42.8, "r²SCAN-D4": 36.5, "LC-ωPBE-D3(BJ)": 45.1, "CCSD(T)": 43.0, "ωB97M-V in C-PCM": 29.6}, {"member": "SiF₃–NHSiH₃", "ωB97M-V": 16.7, "PBE0-D3(BJ)": 16.0, "r²SCAN-D4": 9.5, "LC-ωPBE-D3(BJ)": 21.6, "CCSD(T)": 19.7, "ωB97M-V in C-PCM": 5.0}], "agreement": {"margin": 4.0, "all methods": {"on_each_member's_sign": {"agree": 2, "disagree": 0}, "on_each_pair's_order": {"agree": 1, "disagree": 0}}, "PBE0-D3(BJ) against ωB97M-V": {"on_each_member's_sign": {"agree": 2, "disagree": 0}, "on_each_pair's_order": {"agree": 1, "disagree": 0}, "mean_difference": 1.7, "mean_absolute_difference_as_percent_of_the_mean_size": 8.7, "mean_absolute_difference_in_changes_between_members_as_percent_of_their_mean_size": 21.8}, "r²SCAN-D4 against ωB97M-V": {"on_each_member's_sign": {"agree": 2, "disagree": 0}, "on_each_pair's_order": {"agree": 1, "disagree": 0}, "mean_difference": -4.7, "mean_absolute_difference_as_percent_of_the_mean_size": 17.0, "mean_absolute_difference_in_changes_between_members_as_percent_of_their_mean_size": 22.7}, "LC-ωPBE-D3(BJ) against ωB97M-V": {"on_each_member's_sign": {"agree": 2, "disagree": 0}, "on_each_pair's_order": {"agree": 1, "disagree": 0}, "mean_difference": 5.65, "mean_absolute_difference_as_percent_of_the_mean_size": 20.4, "mean_absolute_difference_in_changes_between_members_as_percent_of_their_mean_size": 6.8}, "CCSD(T) against ωB97M-V": {"on_each_member's_sign": {"agree": 2, "disagree": 0}, "on_each_pair's_order": {"agree": 1, "disagree": 0}, "mean_difference": 3.65, "mean_absolute_difference_as_percent_of_the_mean_size": 13.2, "mean_absolute_difference_in_changes_between_members_as_percent_of_their_mean_size": 5.9}, "ωB97M-V in C-PCM against ωB97M-V": {"on_each_member's_sign": {"agree": 2, "disagree": 0}, "on_each_pair's_order": {"agree": 1, "disagree": 0}, "mean_difference": -10.4, "mean_absolute_difference_as_percent_of_the_mean_size": 37.5, "mean_absolute_difference_in_changes_between_members_as_percent_of_their_mean_size": 11.8}}}]}